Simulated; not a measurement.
{"material": "amorphous Ge₃₂Te₆₈", "family": "chalcogenide glasses", "design": {"Ge": 32, "As": 0, "Sb": 0, "Si": 0, "Ga": 0, "chalcogens": {"Te": 100}}, "nominal_atomic_percent": {"Ge": 32, "Te": 68.0}, "method": "One small cell of this glass, which a learned potential quenched from the melt. r²SCAN-D3 in the DFT code relaxed the atoms without spin, in a cell whose volume the potential had set, and HSE06 was run on the result. A gap lies between a cell's highest filled and lowest empty levels at Γ. The gap without tail states leaves about four orbitals per hundred atoms out of each band. The formation energy is from the elements' crystals, with no correction. The quench is many orders of magnitude faster than any real melt's, and the glass has no hydrogen or pores, so a deposited film may be denser or lighter. This composition may crystallise or unmix when it is really melted. In tests r²SCAN-D3 lowered the potential's resting cells by 20 to 75 meV/atom, so the potential's structures are approximate.", "check_against_measurements": "None of these values has been checked against measurements.", "atoms_in_the_cell": {"Ge": 26, "Te": 55}, "shows_crystalline_order": false, "formation_energy_ev_per_atom": 0.052, "r2scan_gap_ev": 0.649, "r2scan_gap_without_tail_states_ev": 0.977, "hse06_gap_ev": 0.947, "hse06_gap_without_tail_states_ev": 1.316, "relaxation": {"converged": true, "steps": 23, "energy_change_ev": -2.892, "largest_force_left_ev_per_angstrom": 0.052}, "structure_from_the_learned_potential": {"cubic_cell_side_angstrom": 14.073, "positions_angstrom": {"Ge": [[2.094, 10.595, 13.27], [7.565, 1.416, 8.376], [9.148, 8.273, 11.332], [1.369, 11.743, 7.171], [12.869, 4.63, 2.521], [7.624, 12.362, 2.506], [5.903, 9.702, 4.79], [3.696, 1.719, 10.9], [9.004, 10.307, 2.788], [6.466, 3.407, 5.779], [3.605, 2.488, 0.765], [5.066, 13.651, 13.513], [12.189, 5.313, 5.69], [1.467, 10.654, 2.835], [6.573, 8.866, 9.085], [3.412, 2.616, 6.857], [11.166, 1.296, 2.961], [10.09, 13.827, 13.892], [11.933, 6.601, 9.268], [3.694, 6.997, 11.262], [12.24, 2.938, 13.776], [7.095, 4.511, 11.205], [9.799, 13.348, 5.696], [10.768, 2.652, 9.6], [3.967, 11.215, 10.251], [12.658, 11.897, 4.228]], "Te": [[5.457, 0.975, 6.356], [7.345, 10.158, 6.938], [5.276, 11.926, 3.502], [3.953, 8.393, 9.03], [10.588, 4.369, 3.812], [13.046, 3.428, 7.335], [10.504, 9.896, 0.658], [9.726, 2.307, 0.336], [0.179, 6.063, 4.228], [8.757, 3.394, 7.028], [4.695, 10.434, 13.391], [4.458, 4.412, 10.793], [2.11, 1.376, 13.001], [4.648, 4.916, 6.879], [11.715, 8.675, 10.874], [13.693, 13.321, 8.39], [9.195, 13.398, 8.213], [12.083, 0.566, 5.495], [5.422, 13.725, 10.804], [0.206, 5.518, 8.788], [1.909, 2.634, 4.687], [8.337, 0.486, 3.835], [2.885, 4.951, 1.043], [6.031, 2.173, 13.988], [11.621, 12.881, 1.791], [3.869, 12.112, 7.71], [7.41, 8.28, 3.183], [2.004, 1.694, 8.889], [1.56, 12.544, 4.679], [1.543, 12.414, 0.926], [0.915, 8.381, 14.014], [3.571, 1.178, 3.038], [10.259, 10.748, 5.1], [7.934, 6.574, 9.574], [1.099, 7.114, 11.56], [8.967, 7.625, 13.876], [10.819, 4.94, 10.957], [0.195, 9.441, 7.468], [1.403, 11.534, 10.98], [13.717, 2.169, 1.853], [12.076, 11.037, 8.216], [6.85, 3.769, 3.219], [5.211, 7.701, 13.244], [4.835, 5.655, 2.893], [3.604, 8.636, 5.461], [10.872, 7.169, 6.953], [13.269, 9.492, 3.037], [7.395, 5.059, 13.765], [3.064, 8.596, 2.759], [12.727, 1.536, 11.402], [11.295, 13.226, 11.677], [12.475, 5.56, 0.147], [7.702, 12.638, 13.944], [8.269, 2.074, 10.979], [7.694, 10.415, 10.894]]}}, "structure_relaxed_by_dft": {"cubic_cell_side_angstrom": 14.073, "positions_angstrom": {"Ge": [[1.644, 10.496, 13.452], [7.646, 1.364, 8.048], [9.408, 8.374, 11.385], [1.407, 11.891, 7.135], [13.148, 4.57, 2.199], [7.574, 12.303, 2.764], [5.85, 9.722, 5.103], [4.024, 1.876, 11.252], [9.007, 10.298, 2.992], [6.444, 3.397, 5.612], [3.366, 2.508, 0.742], [4.823, 13.26, 14.03], [12.487, 5.386, 5.405], [1.787, 10.698, 2.965], [6.685, 9.216, 9.344], [3.424, 2.471, 6.921], [11.245, 1.395, 2.829], [9.803, 13.642, 13.93], [11.998, 6.466, 9.133], [3.838, 7.014, 12.052], [12.325, 2.246, 13.751], [6.802, 4.518, 10.242], [9.915, 13.466, 5.55], [10.281, 2.497, 9.371], [3.461, 11.386, 10.358], [12.8, 12.139, 3.917]], "Te": [[5.526, 0.903, 6.347], [7.213, 10.574, 7.181], [5.259, 11.96, 3.807], [4.089, 8.728, 9.908], [10.853, 4.703, 3.487], [13.178, 3.566, 7.186], [10.524, 9.693, 0.924], [9.567, 2.139, 14.067], [0.479, 6.003, 3.88], [8.817, 3.35, 6.74], [4.129, 9.899, 13.787], [4.055, 4.887, 10.514], [1.865, 1.631, 12.875], [4.689, 4.779, 6.993], [11.96, 8.533, 10.743], [14.059, 13.689, 8.409], [9.298, 13.401, 8.072], [12.124, 0.703, 5.315], [5.087, 13.181, 11.287], [0.311, 5.48, 8.838], [1.682, 2.267, 4.823], [8.345, 0.515, 3.759], [3.016, 5.074, 0.893], [5.748, 1.802, 14.04], [11.874, 13.041, 1.455], [3.869, 11.991, 7.846], [7.462, 8.306, 3.562], [2.127, 1.784, 9.093], [1.702, 12.69, 4.678], [1.637, 12.519, 1.036], [0.177, 8.478, 0.16], [3.672, 1.373, 3.098], [10.553, 10.902, 5.075], [8.17, 7.023, 9.5], [1.217, 7.274, 11.799], [9.248, 7.405, 13.881], [10.579, 4.869, 10.626], [0.039, 9.71, 7.356], [0.989, 11.553, 11.16], [13.907, 2.038, 2.225], [12.117, 11.518, 8.156], [6.825, 4.35, 3.203], [6.098, 7.381, 13.391], [4.3, 5.486, 3.305], [3.577, 8.549, 5.491], [11.113, 7.145, 6.759], [13.502, 9.631, 2.913], [7.316, 4.901, 12.883], [3.556, 8.789, 2.572], [12.111, 1.363, 11.062], [11.014, 12.97, 11.618], [12.63, 4.926, 13.756], [7.44, 12.34, 0.159], [7.934, 1.733, 10.673], [8.085, 10.613, 11.061]]}}, "run_times": ["a learned potential's quench at 0.5 K/ps in LAMMPS, 4 melts to a run, 4 runs (400 atoms): 4,197 to 5,186 s each on 4 vCPUs (AMD EPYC, Intel Xeon).", "a learned potential's quench of 6 small cells in LAMMPS (81 atoms): 156 s on 4 vCPUs (Intel Xeon).", "r²SCAN-D3 relaxation, 6 runs (79 to 81 atoms): 152 to 741 s each on 16 vCPUs (AMD EPYC, Intel Xeon).", "r²SCAN-D3 single point, 6 runs (79 to 81 atoms): 11 to 29 s each on 16 vCPUs (AMD EPYC, Intel Xeon).", "HSE06 single point, 6 runs (79 to 81 atoms): 29 to 151 s each on 16 vCPUs (AMD EPYC, Intel Xeon)."]}